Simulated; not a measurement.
{"formula": "CsLu(SeO4)2", "space_group": "P-3", "property": "Bader charges", "method": {"name": "r²SCAN, with Bader's analysis of the density", "program": "our DFT code", "known_error": "In our tests on over 100 crystals, our DFT code's and VASP's mean charges of an element differed by 0.01 e in the median, and by about 0.3 e at most, in perchlorates, where our DFT code's match a calculation with all the electrons."}, "notes": ["Sites are numbered by element in the order of the structure's list, and are given only where an element's atoms differ by 0.05 e or more.", "A Bader charge is not an oxidation state: in a salt it's usually smaller, and in an alloy it also counts how the atoms share the space.", "Our own script averages the atoms' charges, and gives any maximum of the density on a bond between two like atoms of a non-metal or metalloid to those atoms.", "The remaining notes are on the crystal's structure and ground state.", "The gap in r²SCAN is typically 20 to 30% too narrow, by our tests."], "values": {"mean_charges_e": {"Cs": 0.92, "Lu": 2.33, "Se": 3.03, "O": -1.16}, "charges_of_unlike_sites_e": {"O1": -1.11, "O2": -1.18}, "mean_basin_volumes_Å3": {"Cs": 37.4, "Lu": 12.0, "Se": 8.5, "O": 18.2}}, "structure": {"cell": {"a": 5.377, "c": 8.954}, "sites": [["Cs", "1a", 0, 0, 0], ["Lu", "1b", 0, 0, 0.5], ["Se", "2d", "1/3", "2/3", 0.2883], ["O", "2d", "1/3", "2/3", 0.1078], ["O", "6g", 0.0752, 0.3561, 0.352]], "relaxed_in": "r²SCAN", "starting_structure": "a guess, made by putting other elements into another crystal's structure, and relaxing or resizing it with learned potentials"}, "ground_state": {"method": "r²SCAN", "program": "our DFT code", "energy_above_hull_meV_per_atom": 0, "magnetic_order": "none"}, "notes_on_the_results": {"notes": ["The basins leave out 6% of the cell, where the density is under 0.001 electrons per bohr³."]}, "run_times": {"this_property": ["Our DFT code, r²SCAN single point with Bader charges (12 atoms, 192 k-points): 31 s on 4 vCPUs (Intel Xeon)."]}}